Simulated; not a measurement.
{"material": "P6₃/mmc Os(0001) on P-3m1 HfS₂(0001)", "family": "metals on semiconductors and insulators", "design": {"substrate": "HfS2", "film": "Os", "fit": 1}, "method": "One abrupt interface between two stoichiometric slabs in vacuum, at 0 K, with the film strained to the substrate. Indices are on the axes of each space group's standard setting. Each crystal was relaxed beforehand in r²SCAN+rVV10 in VASP. The learned potential PET-MAD ranked its faces and endings, and with D3 chose the arrangement, and but for magnetic metals and some other magnets set the film's thinning and inner displacements and each slab's far face, which DFT holds as they are. r²SCAN+rVV10 in our DFT code (PAW, 480 eV, dipole correction) relaxed up to 6 Å on each side of the interface, and the same atoms of each slab alone, for up to three pairs of endings. The values are those of the pair with the highest work of separation less the cost of its two cuts, which is the potential's less what the bare slabs gain in DFT. Band edges are those of the unstrained bulk crystals in HSE06, plus any spin–orbit shift from r²SCAN in VASP, lined up by the atoms' potentials in each slab's middle, and followed to the interface along any field there.", "check_against_measurements": {"summary": "The barriers were compared with published measurements on 249 pairs, whatever face was measured and with a pair's two barriers related by its measured gap, and were 0.45 eV off for electrons and 0.53 for holes (root mean square), with the largest misses on wide gaps. Their differences between two substrates under one metal beat predicting none, though for electrons only narrowly without the gaps of over 5 eV, but those between two metals on one substrate didn't: they were 0.44 eV off against 0.38, though 70% of those measured at 0.2 eV or more had the right sign. The works were compared with those of 62 pairs, mostly from liquid drops on ceramics or glass and then raised by 28% (the median by which the solid metals' calculated surface energies exceed their liquids' measured surface tensions), and were 0.76 J/m² too high on average, most of all on nitrides, SiC and diamond, and their differences were worse than predicting none (1.04 against 0.54 J/m²). The dipole is unchecked. Where two metals' barriers were calculated to differ by 0.65 eV or more, the measured difference was typically a third of that, so a ranking of metals is the calculation's, and may not hold in real contacts. The 25 electron barriers that were calculated at 0.6 eV or less, with 1.5 eV or more for holes, were 0.5 eV too low on average. About a fifth of the library was added after this comparison: most of its magnets, ordered alloys and semimetals, every crystal of over 24 atoms, and those with Pr, Nd or a noble gas. Eleven electron barriers with those metals, seven of them Cr's, were then 0.77 eV off, or 0.43 without Cr on BN, which was 2.2 eV too low. Three more were stopped unfinished.", "properties": {"electron barrier": {"bar": "missed, with an error in a change of substrate of 0.63 eV, against a bar of 0.40 and 1.31 for predicting no change", "least_change_taken_as_resolved": "0.65 eV"}, "hole barrier": {"bar": "missed, with an error in a change of substrate of 0.80 eV, against a bar of 0.40 and 1.71 for predicting no change", "least_change_taken_as_resolved": "0.8 eV"}}, "failed": {"a barrier's change between two metals on one substrate": "an error of 0.44 eV, against a bar of 0.40 and 0.38 for predicting no change", "work of separation": "an error in a change of 1.04 J/m², against a bar of 0.45 and 0.54 for predicting no change"}}, "known_limit": "Against measurements of liquid metals on crystals with a gap, this method's works of separation did worse than predicting no change. They are those of ideal, clean faces, and can be many times the measured ones, above all on diamond, SiC and nitrides.", "warnings": ["Nothing tests how far the two crystals would react in time, or whether this interface could be grown. Other faces, endings or oxygen contents can give very different values."], "caution": "Some of these results are doubtful; see the notes after them.", "substrate": {"formula": "HfS2", "space_group": "P-3m1", "lattice_lengths_A": [3.63, 3.63, 5.885], "face": "(0001)", "cells_in_the_ending": 1, "outer_planes_before_relaxing": "S, Hf at 1.4 Å, S at 2.9 Å", "on_the_relaxed_bare_face": "each element's outermost atom lies at a depth of 0.0 Å for S and 1.4 Å for Hf", "hse06_gap_eV": 1.85, "r2scan_rvv10_gap_without_spin_orbit_coupling_eV": 1.33, "spin_orbit_coupling_included": true, "bare_ionisation_energy_eV": 6.81, "bare_electron_affinity_eV": 4.96}, "film": {"formula": "Os", "space_group": "P6_3/mmc", "lattice_lengths_A": [2.728, 2.728, 4.315], "face": "(0001)", "cells_in_the_ending": 1, "outer_planes_before_relaxing": "Os, Os at 2.2 Å", "note": "The lattice lengths are the unstrained crystal's, and the bare levels the strained film's.", "bare_work_function_eV": 5.45}, "fit": "7 cells of Os(0001) on 4 of HfS₂(0001), with [41-50] along [11-20], in 45.6 Å² and 90 atoms; the film is strained by +0.6% and +0.6% in the plane and −0.1% along its normal", "values": {"electron_barrier_eV": 0.26, "hole_barrier_eV": 1.58, "work_of_separation_J_per_m2": 1.24, "shortest_distance_across_A": 2.39, "interface_dipole_eV": 0.22}, "standard_errors": {"electron_barrier_eV": 0.2, "hole_barrier_eV": 0.2, "interface_dipole_eV": 0.2}, "definitions": {"electron_barrier_eV": "The substrate's conduction edge less the Fermi level.", "hole_barrier_eV": "The Fermi level less the substrate's valence edge.", "work_of_separation_J_per_m2": "The energy to part the interface into two relaxed slabs, with the film still strained.", "shortest_distance_across_A": "The shortest distance between an atom of the substrate and one of the film.", "interface_dipole_eV": "How far joining raises the film's levels against the substrate's, from where a common vacuum level puts them.", "standard_errors": "Rough allowances for tied endings, a field in a slab, charge in r²SCAN's bands or a semimetal's gap on the k-mesh. They aren't statistical, and leave out the method's own error."}, "search": ["the learned potential PET-MAD, with D3's dispersion, relaxed 32 placings, and has a work of separation of 1.29 J/m² for this one", "HfS₂ ends, before relaxing and in one cell of its face, in S, Hf at 1.4 Å, S at 2.9 Å", "Os ends, before relaxing and in one cell of its face, in Os, Os at 2.2 Å"], "other_endings": [], "bonding": "shortest distance across 2.39 Å (Os–S, the film's atom first); contacts within 1.17 times their covalent radii and 0.7 Å of both atoms' shortest: Os–S 13.1 per nm² at 2.39–2.58 Å", "structure": {"cell_A": [[7.26, 0.0, 0.0], [-3.63, 6.287, 0.0], [0.0, 0.0, 48.0]], "symbols": "S Hf S S Hf S S Hf S S Hf S S Hf S S Hf S S Hf S S Hf S S Hf S S Hf S S Hf S S Hf S S Hf S S Hf S S Hf S S Hf S Os Os Os Os Os Os Os Os Os Os Os Os Os Os Os Os Os Os Os Os Os Os Os Os Os Os Os Os Os Os Os Os Os Os Os Os Os Os Os Os Os Os", "substrate_atoms": 48, "positions_from_the_learned_potential_A": [[1.81, 1.04, 7.31], [3.62, 6.27, 8.75], [-0.0, 2.09, 10.18], [1.81, 1.05, 13.2], [0.0, 0.0, 14.63], [-0.0, 2.1, 16.07], [1.81, 1.05, 19.08], [0.0, 0.0, 20.52], [-0.0, 2.1, 21.95], [1.92, 1.09, 24.86], [0.01, 0.01, 26.04], [-0.08, 1.97, 27.7], [-0.0, 4.18, 7.31], [5.44, 3.13, 8.75], [-1.82, 5.23, 10.18], [-0.0, 4.19, 13.2], [5.44, 3.14, 14.63], [-1.81, 5.24, 16.07], [-0.0, 4.19, 19.08], [5.44, 3.14, 20.52], [-1.81, 5.24, 21.95], [0.01, 4.2, 24.99], [5.4, 3.19, 26.36], [-1.88, 5.39, 27.7], [5.44, 1.04, 7.31], [-0.01, 6.27, 8.75], [3.63, 2.09, 10.18], [5.44, 1.05, 13.2], [3.63, 0.0, 14.63], [3.63, 2.1, 16.07], [5.44, 1.05, 19.08], [3.63, 0.0, 20.52], [3.63, 2.1, 21.95], [5.38, 1.13, 24.85], [3.68, 0.04, 26.37], [3.64, 2.11, 28.01], [3.63, 4.18, 7.31], [1.81, 3.13, 8.75], [1.81, 5.23, 10.18], [3.63, 4.19, 13.2], [1.81, 3.14, 14.63], [1.81, 5.24, 16.07], [3.63, 4.19, 19.08], [1.81, 3.14, 20.52], [1.81, 5.24, 21.95], [3.61, 4.1, 24.86], [1.82, 3.1, 26.37], [1.98, 5.25, 27.7], [5.71, 0.33, 40.69], [4.15, 0.63, 38.61], [5.71, 0.32, 36.43], [4.16, 0.63, 34.28], [5.71, 0.33, 32.1], [4.15, 0.62, 30.01], [-0.51, 5.72, 40.69], [-2.07, 6.01, 38.61], [-0.51, 5.71, 36.43], [-2.07, 6.01, 34.28], [-0.51, 5.72, 32.12], [-2.05, 5.97, 30.02], [1.56, 3.92, 40.69], [0.01, 4.22, 38.61], [1.56, 3.92, 36.43], [0.01, 4.22, 34.28], [1.57, 3.91, 32.12], [0.01, 4.22, 30.09], [4.15, 4.82, 40.69], [2.6, 5.12, 38.61], [4.15, 4.82, 36.43], [2.6, 5.11, 34.28], [4.15, 4.81, 32.1], [2.56, 5.12, 30.02], [-1.03, 3.02, 40.69], [4.67, 3.32, 38.61], [-1.03, 3.02, 36.43], [4.67, 3.31, 34.28], [-1.04, 3.02, 32.12], [4.68, 3.32, 30.01], [1.04, 1.23, 40.69], [-0.51, 1.52, 38.61], [1.04, 1.22, 36.43], [-0.51, 1.52, 34.28], [1.05, 1.22, 32.1], [-0.48, 1.55, 30.02], [3.64, 2.12, 40.69], [2.08, 2.42, 38.61], [3.64, 2.12, 36.43], [2.09, 2.42, 34.28], [3.64, 2.12, 32.09], [2.08, 2.43, 30.02]], "relaxed_positions_A": [[1.81, 1.04, 7.31], [3.62, 6.27, 8.75], [-0.0, 2.09, 10.18], [1.81, 1.05, 13.2], [0.0, 0.0, 14.63], [0.0, 2.1, 16.07], [1.81, 1.05, 19.08], [0.0, 0.0, 20.52], [0.0, 2.1, 21.95], [1.92, 1.09, 24.9], [0.01, 0.01, 26.06], [-0.09, 1.96, 27.76], [-0.0, 4.18, 7.31], [5.44, 3.13, 8.75], [-1.82, 5.23, 10.18], [0.0, 4.19, 13.2], [5.44, 3.14, 14.63], [-1.81, 5.24, 16.07], [0.0, 4.19, 19.08], [5.44, 3.14, 20.52], [-1.81, 5.24, 21.95], [0.01, 4.2, 25.03], [5.41, 3.2, 26.41], [-1.89, 5.4, 27.76], [5.44, 1.04, 7.31], [-0.01, 6.27, 8.75], [3.63, 2.09, 10.18], [5.44, 1.05, 13.2], [3.63, 0.0, 14.63], [3.63, 2.1, 16.07], [5.44, 1.05, 19.08], [3.63, 0.0, 20.52], [3.63, 2.1, 21.95], [5.38, 1.13, 24.89], [3.69, 0.02, 26.42], [3.64, 2.11, 28.04], [3.63, 4.18, 7.31], [1.81, 3.13, 8.75], [1.81, 5.23, 10.18], [3.63, 4.19, 13.2], [1.81, 3.14, 14.63], [1.81, 5.24, 16.07], [3.63, 4.19, 19.08], [1.81, 3.14, 20.52], [1.81, 5.24, 21.95], [3.6, 4.1, 24.89], [1.8, 3.1, 26.43], [2.0, 5.25, 27.76], [5.71, 0.33, 40.73], [4.16, 0.62, 38.65], [5.71, 0.32, 36.47], [4.16, 0.62, 34.29], [5.71, 0.33, 32.15], [4.15, 0.63, 30.08], [-0.51, 5.71, 40.73], [-2.07, 6.01, 38.65], [-0.51, 5.71, 36.47], [-2.07, 6.0, 34.29], [-0.51, 5.71, 32.15], [-2.06, 5.97, 30.08], [1.56, 3.92, 40.73], [0.01, 4.22, 38.65], [1.56, 3.91, 36.47], [0.01, 4.21, 34.29], [1.56, 3.91, 32.15], [0.01, 4.21, 30.13], [4.16, 4.82, 40.73], [2.6, 5.11, 38.65], [4.16, 4.81, 36.47], [2.6, 5.11, 34.29], [4.15, 4.81, 32.15], [2.56, 5.12, 30.08], [-1.03, 3.02, 40.73], [4.68, 3.32, 38.65], [-1.03, 3.02, 36.47], [4.67, 3.31, 34.29], [-1.03, 3.02, 32.15], [4.66, 3.31, 30.08], [1.05, 1.22, 40.73], [-0.51, 1.52, 38.65], [1.05, 1.22, 36.47], [-0.51, 1.52, 34.29], [1.05, 1.21, 32.15], [-0.48, 1.55, 30.08], [3.64, 2.12, 40.73], [2.08, 2.42, 38.65], [3.64, 2.12, 36.47], [2.08, 2.41, 34.29], [3.64, 2.12, 32.14], [2.09, 2.41, 30.08]], "largest_force_eV_per_A": 0.015}, "notes_on_the_results": {"warnings": ["The Fermi level has reached r²SCAN's own conduction band, whose carriers hold it back, so the barriers are less sure. The edges are read just behind the relaxed atoms."]}, "run_times": ["structure search with the learned potential PET-MAD and D3 (90 atoms): 117 s on 16 vCPUs (AMD EPYC).", "r²SCAN+rVV10 potentials and edges of a bulk crystal in our DFT code (3 atoms): 5 s on 16 vCPUs (AMD EPYC).", "HSE06 band edges of a bulk crystal in our DFT code (3 atoms): 8 s on 16 vCPUs (AMD EPYC).", "r²SCAN+rVV10 relaxation of a slab in our DFT code, 3 runs (42 to 90 atoms): 23 to 922 s each on 16 vCPUs (AMD EPYC, Intel Xeon).", "r²SCAN+rVV10 single point of a slab in our DFT code, 3 runs (42 to 90 atoms): 37 to 346 s each on 16 vCPUs (AMD EPYC)."]}